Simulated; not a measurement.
{"series": "Core-level shifts of the host's atoms around a guest on a site of Sc next to a vacancy of O in bixbyite Sc₂O₃", "what_changes": "the guest and the charge, and with them at times the shape or the kind of site", "about": "These values are gathered from the members' own records, and the series may have further members that aren't given here. A pair of members is compared in the methods that have both. The methods disagree on it if two put it in opposite orders, each by more than any stated margin, and it's otherwise too close to tell if one is within that margin. Signs are counted likewise. A percentage is null where the mean size is within the margin. Agreement between methods doesn't show that they're right.", "quantities": [{"quantity": "the O 1s shift of any O that is bonded to H, or else of the defect's own O, or else of the one whose bonds it changes most, or if our count of bonds finds none, of the one within 5.5 Å that has the largest initial-state shift, against its own site in the perfect crystal (or, if it's on none, the mean of the sites), in eV", "methods_and_checks": ["Each is a ΔSCF shift in VASP, with a whole core hole, on r²SCAN's structure in a cell of 160 sites, and is positive for a higher binding energy. A small v is a vacancy. This method missed its lab check: r²SCAN's shifts of hosts' atoms were a mean 56% off those measured for the same bonds at surfaces, at interfaces and in films, mostly too large at charged defects and too small at neutral ones, and its shifts of guests were 89% off. That of Si–H in silicon had the wrong sign, and no metal's line was checked."], "members": [{"member": "Al_Sc–v_O(+2)", "note": "The O is on or near a site of its own, 1.9 Å from the nearest part of the defect, and has 1 Al at 1.92 Å and 3 Sc at 2.07 to 2.27 Å. The site of Sc that holds Al is of kind 2 of 2, which has 6 O at 2.08 to 2.16 Å in the perfect crystal.", "r²SCAN": 0.73, "HSE06": 0.77, "PBEsol": 0.68}, {"member": "Al_Sc–v_O(0)", "note": "The O is on or near a site of its own, 2.0 Å from the nearest part of the defect, and has 1 Al at 1.97 Å and 3 Sc at 2.10 to 2.16 Å. The site of Sc that holds Al is of kind 1 of 2, which has 6 O at 2.12 Å in the perfect crystal.", "r²SCAN": -0.05, "HSE06": -0.08, "PBEsol": -0.05}, {"member": "Mg_Sc–v_O(+1)", "note": "The O is on or near a site of its own, 2.1 Å from the nearest part of the defect, and has 3 Sc at 2.06 to 2.14 Å and 1 Mg at 2.11 Å. The site of Sc that holds Mg is of kind 2 of 2, which has 6 O at 2.08 to 2.16 Å in the perfect crystal.", "r²SCAN": 0.18, "HSE06": 0.18, "PBEsol": 0.16}, {"member": "Mg_Sc–v_O(-1)", "note": "The O is on or near a site of its own, 2.1 Å from the nearest part of the defect, and has 3 Sc at 2.05 to 2.13 Å and 1 Mg at 2.13 Å. The site of Sc that holds Mg is of kind 1 of 2, which has 6 O at 2.12 Å in the perfect crystal.", "r²SCAN": -0.53, "HSE06": -0.59, "PBEsol": -0.51}, {"member": "Zr_Sc–v_O(+1)", "note": "The O is on or near a site of its own, 2.1 Å from the nearest part of the defect, and has 1 Zr at 2.09 Å and 3 Sc at 2.12 to 2.18 Å. The site of Sc that holds Zr is of kind 2 of 2, which has 6 O at 2.08 to 2.16 Å in the perfect crystal.", "r²SCAN": 0.5, "HSE06": 0.53, "PBEsol": 0.49}, {"member": "Zr_Sc–v_O(-1)", "note": "The O is on or near a site of its own, 2.3 Å from the nearest part of the defect, and has 3 Sc at 2.07 to 2.16 Å and 1 Zr at 2.28 Å. The site of Sc that holds Zr is of kind 2 of 2, which has 6 O at 2.08 to 2.16 Å in the perfect crystal.", "r²SCAN": -0.33, "HSE06": -0.4, "PBEsol": -0.27}], "agreement": {"margin": 0.1, "all methods": {"on_each_member's_sign": {"agree": 5, "disagree": 0, "too_close_to_tell": 1}, "on_each_pair's_order": {"agree": 15, "disagree": 0}}, "HSE06 against r²SCAN": {"on_each_member's_sign": {"agree": 5, "disagree": 0, "too_close_to_tell": 1}, "on_each_pair's_order": {"agree": 15, "disagree": 0}, "mean_difference": -0.015, "mean_absolute_difference_as_percent_of_the_mean_size": 9.9, "mean_absolute_difference_in_changes_between_members_as_percent_of_their_mean_size": 9.4}, "PBEsol against r²SCAN": {"on_each_member's_sign": {"agree": 5, "disagree": 0, "too_close_to_tell": 1}, "on_each_pair's_order": {"agree": 15, "disagree": 0}, "mean_difference": 0.0, "mean_absolute_difference_as_percent_of_the_mean_size": 6.9, "mean_absolute_difference_in_changes_between_members_as_percent_of_their_mean_size": 7.5}}}, {"quantity": "the Sc 2p shift of the defect's own Sc, or else of the one whose bonds it changes most, or if our count of bonds finds none, of the one within 5.5 Å that has the largest initial-state shift, against its own site in the perfect crystal (or, if it's on none, the mean of the sites), in eV", "methods_and_checks": ["Each is a ΔSCF shift in VASP, with a whole core hole, on r²SCAN's structure in a cell of 160 sites, and is positive for a higher binding energy. A small v is a vacancy. This method missed its lab check: r²SCAN's shifts of hosts' atoms were a mean 56% off those measured for the same bonds at surfaces, at interfaces and in films, mostly too large at charged defects and too small at neutral ones, and its shifts of guests were 89% off. That of Si–H in silicon had the wrong sign, and no metal's line was checked."], "members": [{"member": "Al_Sc–v_O(+2)", "note": "The Sc is on or near a site of its own, 2.3 Å from the nearest part of the defect, and has 5 O at 1.97 to 2.10 Å. The site of Sc that holds Al is of kind 2 of 2, which has 6 O at 2.08 to 2.16 Å in the perfect crystal.", "r²SCAN": 0.4, "HSE06": 0.44, "PBEsol": 0.38}, {"member": "Al_Sc–v_O(0)", "note": "The Sc is on or near a site of its own, 2.1 Å from the nearest part of the defect, and has 5 O at 2.07 to 2.15 Å. The site of Sc that holds Al is of kind 1 of 2, which has 6 O at 2.12 Å in the perfect crystal.", "r²SCAN": -1.16, "HSE06": -1.41, "PBEsol": -1.0}, {"member": "Mg_Sc–v_O(+1)", "note": "The Sc is on or near a site of its own, 2.3 Å from the nearest part of the defect, and has 5 O at 1.97 to 2.10 Å. The site of Sc that holds Mg is of kind 2 of 2, which has 6 O at 2.08 to 2.16 Å in the perfect crystal.", "r²SCAN": 0.17, "HSE06": 0.2, "PBEsol": 0.16}, {"member": "Mg_Sc–v_O(-1)", "note": "The Sc is on or near a site of its own, 2.1 Å from the nearest part of the defect, and has 5 O at 2.07 to 2.17 Å. The site of Sc that holds Mg is of kind 1 of 2, which has 6 O at 2.12 Å in the perfect crystal.", "r²SCAN": -1.67, "HSE06": -1.98, "PBEsol": -1.46}, {"member": "Zr_Sc–v_O(+1)", "note": "The Sc is on or near a site of its own, 2.1 Å from the nearest part of the defect, and has 5 O at 2.06 to 2.14 Å. The site of Sc that holds Zr is of kind 2 of 2, which has 6 O at 2.08 to 2.16 Å in the perfect crystal.", "r²SCAN": -0.51, "HSE06": -0.64, "PBEsol": -0.4}, {"member": "Zr_Sc–v_O(-1)", "note": "The Sc is on or near a site of its own, 2.1 Å from the nearest part of the defect, and has 5 O at 2.05 to 2.27 Å. The site of Sc that holds Zr is of kind 2 of 2, which has 6 O at 2.08 to 2.16 Å in the perfect crystal. With the hole the lowest empty level lies only 0.17 eV in PBEsol above the highest filled one, at this k-point, and the far atoms feel only part of the charge that they do of a hole in the perfect crystal (68% in PBEsol). So some charge may have fallen towards that hole, or another final state may lie close by, and this shift is less sure.", "r²SCAN": -2.28, "HSE06": -2.61, "PBEsol": -2.04}], "agreement": {"margin": 0.1, "all methods": {"on_each_member's_sign": {"agree": 6, "disagree": 0}, "on_each_pair's_order": {"agree": 15, "disagree": 0}}, "HSE06 against r²SCAN": {"on_each_member's_sign": {"agree": 6, "disagree": 0}, "on_each_pair's_order": {"agree": 15, "disagree": 0}, "mean_difference": -0.158, "mean_absolute_difference_as_percent_of_the_mean_size": 17.6, "mean_absolute_difference_in_changes_between_members_as_percent_of_their_mean_size": 15.3}, "PBEsol against r²SCAN": {"on_each_member's_sign": {"agree": 6, "disagree": 0}, "on_each_pair's_order": {"agree": 15, "disagree": 0}, "mean_difference": 0.115, "mean_absolute_difference_as_percent_of_the_mean_size": 12.1, "mean_absolute_difference_in_changes_between_members_as_percent_of_their_mean_size": 10.3}}}]}